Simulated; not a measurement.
{"series": "Pairs of a vacancy of Ga with a defect on a site of N in wurtzite GaN, at the charge -3", "what_changes": "the partner", "about": "These values are gathered from the members' own records, and the series may have further members that aren't given here. A pair of members is compared in the methods that have both. The methods disagree on it if two put it in opposite orders, each by more than any stated margin, and it's otherwise too close to tell if one is within that margin. Signs are counted likewise. A percentage is null where the mean size is within the margin. Agreement between methods doesn't show that they're right.", "quantities": [{"quantity": "the relaxation volume with the Fermi level tied to the valence band's edge, in Å³", "methods_and_checks": ["Plane-wave PAW DFT, from supercells' stresses, with each method on its own lattice. Against measurements, and as a share of their mean size, HSE06 missed the volumes of 12 dopants in Si, Ge, GaAs and diamond by 20% on average, the pressure shifts of 16 levels in Si, Ge, GaAs and InP by 19%, and the traceless dipoles of 6 defects in Si and diamond by 26%, with every clear sign right. Most of those levels' shifts are largely the band's own. No other host was checked, and so no oxide or nitride."], "members": [{"member": "As on a site of N", "HSE06": 14.2, "DD-r²SCAN": 14.1, "r²SCAN": 13.6}, {"member": "P on a site of N", "HSE06": 12.6, "DD-r²SCAN": 12.4, "r²SCAN": 11.7}], "agreement": {"margin": 0.7, "all methods": {"on_each_member's_sign": {"agree": 2, "disagree": 0}, "on_each_pair's_order": {"agree": 1, "disagree": 0}}, "DD-r²SCAN against HSE06": {"on_each_member's_sign": {"agree": 2, "disagree": 0}, "on_each_pair's_order": {"agree": 1, "disagree": 0}, "mean_difference": -0.15, "mean_absolute_difference_as_percent_of_the_mean_size": 1.1, "mean_absolute_difference_in_changes_between_members_as_percent_of_their_mean_size": 6.2}, "r²SCAN against HSE06": {"on_each_member's_sign": {"agree": 2, "disagree": 0}, "on_each_pair's_order": {"agree": 1, "disagree": 0}, "mean_difference": -0.75, "mean_absolute_difference_as_percent_of_the_mean_size": 5.6, "mean_absolute_difference_in_changes_between_members_as_percent_of_their_mean_size": 18.8}}}]}